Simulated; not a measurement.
{"property": "nucleation of a metal on a surface: a small cluster, flat against heaped", "metal": "Ti", "atoms": 6, "substrate": "Rh(111)", "series": ["Ti clusters on Rh(111), by the number of atoms", "Clusters of 6 atoms on Rh(111), by the metal", "Clusters of 6 Ti atoms, by the substrate"], "slab": "The slab was cut from the bulk crystal, and its lowest 32 atoms are held. Its cell has 64 atoms.", "method": "Plane-wave PAW DFT, with a dipole correction, a 3×3 k-mesh and 0.15 eV of Gaussian smearing, from which the energies are extrapolated to none. PBEsol (cutoff 420 eV) chose the structures. r²SCAN+rVV10 (450 eV) and RPBE (420 eV) relaxed those again wherever they give a value, with no wider search. Each of these has its own lattice constant. In the DFT code each final energy had a search for lower electronic states with collinear spins, which doesn't try every magnetic order. There is no spin–orbit, zero-point or thermal term, and no vibrations were calculated. The free atom is in each method's lowest state, which needn't be the real atom's.", "search": "The learned potentials PET-MAD-S v1.6.0 and PET-OMat-S v1.0.0 (with D3) relaxed 200 random, grown and altered starts, and any that split or came within 4.3 Å of its periodic image was dropped. PBEsol at 420 eV on a 2×2 k-mesh shifted off Γ began to relax 9 of their low structures, and went on with 3, of which 1 had the full settings. A potential also chose some of the relaxations' steps, but every structure here ends on DFT's own forces (at most 0.06 eV/Å, or 0.08 in the other relaxed methods).", "definitions": "A cluster is heaped if an atom sits on top of others, or stands over 1.2 Å above one and clearly further from the slab, so an upright one counts. Any other is called flat, and can be tilted, puckered or even three-dimensional. Either may be a saddle. One under which a bond of the slab has parted counts apart, as reacted. Reactions, alloying and defects weren't searched for. But for their difference, the energies are of the lower of flat and heaped, and a positive binding is a gain.", "known_errors": "This method missed our own marks against measurements. In r²SCAN+rVV10, dimers' binding on metals had a median error of 47% (0.09 eV; always guessing the measured median gives 34%), too strong in 6 of 14, with the right sign in 10 of 11 changes over 0.1 eV. Lone atoms' binding, nearly all on metals, had a median error of 26% (0.53 eV; always guessing the measured median gives 15%), too strong in 21 of 26, with the right sign in 48 of 62 changes over 0.1 eV. Whether the flat cluster of six is the lower gave the observed wetting in 50 of 59 pairs, and wrongly said 'wets' in 9 and 'does not wet' in 0, while guessing that metals alone are wetted gets 50. No nitride, silica or passivated face was among these. A search of twice the effort from another seed, on 25 random pairs of this sort, ended over 0.1 eV lower for 8 of 129 structures and as much higher for 1 (by at most 1.2 eV, or 11% of that one's binding against free atoms). It found 6 forms that the first hadn't, and missed 3. With a denser mesh (and a metal one layer thicker) or a wider sheet, the binding per atom of 12 clusters of four against free atoms moved by at most 0.09 eV (2%). Heaped less flat moved by at most 0.11 eV (10% of its mean size), but for one case whose new search missed the lowest heap, by 2.0 eV.", "doubts": ["Some of these results are doubtful; see the notes after them."], "forms_not_found": {"flat": "Of the flat structures that PBEsol followed, 1 came too near its periodic image and 2 fell apart."}, "structures_in_PBEsol": {"surface_cell_ang": [[10.69, 0.0], [5.35, 9.26]], "heaped": {"shape": "three-dimensional", "raised_atoms": 1, "distances_between_neighbours_ang": [2.46, 2.71, 2.72, 2.91, 2.99, 2.99, 3.1, 3.11, 3.12, 3.13], "each_atom's_nearest_in_the_slab_ang": ["Rh 4.06", "Rh 2.38, Rh 2.42, Rh 2.45", "Rh 2.36, Rh 2.47, Rh 2.48", "Rh 2.38, Rh 2.41, Rh 2.45", "Rh 2.23, Rh 2.24", "Rh 2.23, Rh 2.24"], "heights_over_the_clean_slab's_highest_atom_but_H_ang": [3.89, 1.91, 1.9, 1.91, 1.84, 1.84], "largest_move_of_a_slab_atom_but_H_ang": 0.16, "bader_charge_e": 4.28, "atoms'_Hirshfeld_moments_muB": [1.6, 0.2, 0.2, 0.2, 0.0, 0.0], "moment_of_the_cell_muB": 2.1, "work_function_eV": 3.24, "binding_within_the_cluster_lifted_off_and_frozen_eV": 14.53, "binding_of_that_frozen_cluster_to_the_slab_eV": 22.97, "distance_to_its_periodic_image_ang": 4.5, "atoms_from_its_middle_ang": ["Ti -0.31 -0.17 1.67", "Ti -2.04 0.50 -0.30", "Ti 0.95 0.55 -0.31", "Ti -0.58 -2.02 -0.30", "Ti -0.56 3.26 -0.38", "Ti 2.54 -2.12 -0.38"], "nearest_slab_atoms_ang": ["Rh 3.50 -1.06 -2.09", "Rh 0.84 3.55 -2.09", "Rh 2.07 -3.50 -2.08", "Rh -1.99 3.53 -2.08", "Rh 2.16 1.24 -2.22", "Rh -3.32 1.22 -2.18", "Rh -0.60 -3.49 -2.18", "Rh -1.95 -1.13 -2.08", "Rh -0.58 1.24 -2.13", "Rh 0.79 -1.13 -2.13", "Rh -0.58 5.83 -2.10"]}}, "lone_adatom": {"binding_against_the_free_atom_eV": {"PBEsol": 7.09, "r²SCAN+rVV10": 6.2, "RPBE": 5.91}, "in_PBEsol": {"each_atom's_nearest_in_the_slab_ang": ["Rh 2.28, Rh 2.29, Rh 2.29"], "heights_over_the_clean_slab's_highest_atom_but_H_ang": [1.68], "largest_move_of_a_slab_atom_but_H_ang": 0.11, "bader_charge_e": 1.15, "atoms'_Hirshfeld_moments_muB": [0.0], "moment_of_the_cell_muB": 0.0, "work_function_eV": 4.36}}, "free_atom's_unpaired_electrons": {"PBEsol": 4.0, "r²SCAN+rVV10": 4.0, "RPBE": 3.7}, "bulk_metal_cohesive_energy_eV": {"PBEsol": 5.82, "r²SCAN+rVV10": 4.87, "RPBE": 4.81}, "clean_slab_in_PBEsol": {"work_function_eV": 5.29}, "other_runs": "Those of the lone adatom, the clean slab and the other references are in this pair's record of two atoms, and each smaller cluster's in its own.", "notes_on_the_results": {"doubts": ["With 6 Ti, a flat structure that was about 1.9 eV lower on the rough settings didn't keep that form as it was relaxed further. So the heaped one that is left lies high, and the energies that would rest on it are left out.", "With 5 and 6 Ti a learned potential gave a lower structure that came too near its periodic image, such as an endless chain, so a larger cell may hold a lower and longer shape.", "With 2 Ti a reacted structure lies lower in PBEsol, so the intact ones that the energies use are only metastable.", "The program questioned the state or energy of the flat cluster of 5 in r²SCAN+rVV10 (lower_energy_magnetic_state) and the heaped cluster in r²SCAN+rVV10 (unconfirmed_state).", "The clean slab is magnetic in r²SCAN+rVV10, which may be an artefact, and the energies there include whatever of that magnetism the metal quenches."]}, "run_times": ["search for a cluster's structures on the learned potential PET-MAD-S v1.6.0 (70 atoms): 747 s on 8 vCPUs (Intel Xeon).", "search for a cluster's structures on the learned potential PET-OMat-S v1.0.0 (70 atoms): 460 s on 8 vCPUs (AMD EPYC).", "PBEsol points of a first look at a cluster (first steps chosen on PET-MAD-S v1.6.0, corrected to them), in the DFT code, 6 runs (70 atoms): 162 to 252 s each on 8 vCPUs (AMD EPYC, AMD EPYC 9755).", "PBEsol points of a first look at a cluster (first steps chosen on PET-OMat-S v1.0.0, corrected to them), in the DFT code, 3 runs (70 atoms): 184 to 242 s each on 8 vCPUs (AMD EPYC, AMD EPYC 9755, Intel Xeon).", "PBEsol points that relax a cluster (first steps chosen on PET-MAD-S v1.6.0, corrected to them), in the DFT code, 2 runs (70 atoms): 181 to 260 s each on 8 vCPUs (AMD EPYC).", "PBEsol points that relax a cluster, with the search for lower states (first steps chosen on PET-MAD-S v1.6.0, corrected to them), in the DFT code (70 atoms): 292 s on 16 vCPUs (AMD EPYC).", "r²SCAN+rVV10 points that relax a cluster, with the search for lower states (first steps chosen on PET-MAD-S v1.6.0, corrected to them), in the DFT code (70 atoms): 4,007 s on 16 vCPUs (Intel Xeon).", "RPBE points that relax a cluster, with the search for lower states (first steps chosen on PET-MAD-S v1.6.0, corrected to them), in the DFT code (70 atoms): 372 s on 16 vCPUs (AMD EPYC).", "PBEsol single points of a cluster lifted off its slab, with the search for lower states, in the DFT code (6 atoms): 296 s on 8 vCPUs (Intel Xeon)."]}